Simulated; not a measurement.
{"formula": "BaRh4Sb2O12", "space_group": "I4/m", "property": "Bader charges", "method": {"name": "r²SCAN, with Bader's analysis of the density", "program": "our DFT code", "known_error": "In our tests on over 100 crystals, our DFT code's and VASP's mean charges of an element differed by 0.01 e in the median, and by about 0.3 e at most, in perchlorates, where our DFT code's match a calculation with all the electrons."}, "notes": ["A Bader charge is not an oxidation state: in a salt it's usually smaller, and in an alloy it also counts how the atoms share the space.", "Our own script averages the atoms' charges, and gives any maximum of the density on a bond between two like atoms of a non-metal or metalloid to those atoms.", "The values leave out spin–orbit coupling.", "The remaining notes are on the crystal's structure and ground state.", "In our tests on compounds of Rh, Ir, Pd, Pt or Au with oxygen or a halogen, the gap in r²SCAN was typically 30 to 50% narrower than HSE06's, which may itself be too wide."], "structure": {"cell": {"a": 10.148, "c": 9.365}, "sites": [["Ba", "4e", 0, 0, 0.2165], ["Rh", "16i", 0.1508, 0.3294, 0.1672], ["Sb", "8h", 0.1656, 0.6447, 0], ["O", "8h", 0.1541, 0.1971, 0], ["O", "8h", 0.1629, 0.4529, 0], ["O", "16i", 0.0465, 0.6669, 0.1648], ["O", "16i", 0.1496, 0.1989, 0.3358]], "relaxed_in": "r²SCAN", "starting_structure": "a guess, made by putting other elements into another crystal's structure, and relaxing or resizing it with learned potentials"}, "values": {"mean_charges_e": {"Ba": 1.71, "Rh": 1.41, "Sb": 2.96, "O": -1.1}, "mean_basin_volumes_Å3": {"Ba": 26.4, "Rh": 11.7, "Sb": 9.5, "O": 12.2}}, "ground_state": {"method": "r²SCAN", "program": "our DFT code", "energy_above_hull_meV_per_atom": 0, "magnetic_order": "none"}, "run_times": {"this_property": ["Our DFT code, r²SCAN single point with Bader charges (38 atoms, 96 k-points): 19 s on 16 vCPUs (AMD EPYC)."]}}